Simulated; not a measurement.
{"series": "Single impacts of Ar at 25 eV on monoclinic HfO₂(001), along the normal, aimed at point 1 of an evenly scattered sequence", "what_changes": "the surface's ending or coverage, and with it the atoms at the aim", "about": "These values are gathered from the members' own records, and the series may have further members that aren't given here. A pair of members is compared in the methods that have both. The methods disagree on it if two put it in opposite orders, each by more than any stated margin, and it's otherwise too close to tell if one is within that margin. Signs are counted likewise. A percentage is null where the mean size is within the margin. Agreement between methods doesn't show that they're right.", "quantities": [{"quantity": "the share of its energy that the projectile takes away, in %", "methods_and_checks": ["Each value is from one trajectory of a neutral atom into a slab at rest, by Born–Oppenheimer dynamics in VASP in the functional that is named. It hasn't been checked against measurements. The periodic cells are small, which can change what leaves and the damage. Such cells were tested against much larger ones with Ar, on a learned potential. Where either cell lost an atom off its top, both lost as many in about 70%. The counts of broken bonds differed by 28% of their mean. Bonds are judged by distance."], "members": [{"member": "a rearranged form of bare monoclinic HfO₂(001)", "note": "In r²SCAN: The Ar is reflected, and keeps 2.32 eV (9.3% of its energy). Nothing else leaves within 302 fs. No bond is left broken or new. Its own record lists a doubt.", "r²SCAN": 9.3}, {"member": "aminated monoclinic HfO₂(001), with 3.8 bridging NH₂ and 3.8 bridging OH per nm²", "note": "In r²SCAN: The Ar is reflected, and keeps 1.19 eV (4.7% of its energy). Nothing else leaves within 230 fs. Once relaxed, atoms of the slab that have moved by over 1 Å: 1 N, 2 O and 2 H (the deepest began 4.8 Å beneath the host's top), of which 1 took a like atom's place. The furthest move is 4.97 Å. Bonds between its remaining atoms that are broken: 5 Hf–O and 1 N–H. New ones: 2 Hf–O, 2 Hf–N and 1 O–H (1.01 to 2.80 Å). Its own record lists a doubt.", "r²SCAN": 4.7}, {"member": "hydroxylated monoclinic HfO₂(001), with 7.6 bridging OH per nm²", "note": "In r²SCAN: The Ar is reflected, and keeps 3.01 eV (12.0% of its energy). Nothing else leaves within 313 fs. Once relaxed, atoms of the slab that have moved by over 1 Å: 1 H (it began 0.2 Å beneath the host's top). The furthest move is 1.41 Å. Bonds between its remaining atoms that are broken: 1 O–H. New ones: 1 O–H (1.02 Å). Its own record lists a doubt.", "r²SCAN": 12.0}, {"member": "aminated monoclinic HfO₂(001), with 3.8 bridging NH₂ and 3.8 bridging OH per nm², after adding 3.8 HF per nm²", "note": "In r²SCAN: The Ar is reflected, and keeps 1.53 eV (6.1% of its energy). Nothing else leaves within 397 fs. No bond is left broken or new. Its own record lists a doubt.", "r²SCAN": 6.1}, {"member": "aminated monoclinic HfO₂(001), with 3.8 bridging NH₂ and 3.8 bridging OH per nm², after adding 7.6 HF per nm²", "note": "In r²SCAN: The Ar is reflected, and keeps 0.51 eV (2.0% of its energy). Knocked off the top: NH₃ (loose before the impact) and HF. Once relaxed, atoms of the slab that have moved by over 1 Å: 2 N and 11 H (the deepest began level with the host's top), of which 4 took a like atom's place (4 with no change of bonds, as when a group turns). The furthest move is 7.48 Å. Bonds between its remaining atoms that are broken: none. New ones: none. Its own record lists a doubt.", "r²SCAN": 2.0}, {"member": "hydroxylated monoclinic HfO₂(001), with 7.6 bridging OH per nm², after adding 7.6 HF per nm²", "note": "In r²SCAN: The Ar is reflected, and keeps 1.24 eV (5.0% of its energy). Knocked off the top: H₂O. Once relaxed, atoms of the slab that have moved by over 1 Å: 1 Hf, 4 O, 4 F and 7 H (the deepest began 2.2 Å beneath the host's top), of which 1 took a like atom's place. The furthest move is 6.07 Å. Bonds between its remaining atoms that are broken: 6 Hf–O, 3 Hf–F and 1 O–H. New ones: 3 Hf–F, 1 Hf–O and 1 O–H (0.99 to 2.72 Å). Still in the cell, but no longer within a bond's length of the slab: H₂O, H₂O and H₂O. Its own record lists a doubt.", "r²SCAN": 5.0}]}, {"quantity": "the projectile's greatest depth beneath the top layer of Hf atoms, in Å", "methods_and_checks": ["Each value is from one trajectory of a neutral atom into a slab at rest, by Born–Oppenheimer dynamics in VASP in the functional that is named. It hasn't been checked against measurements. That layer's height is the one above which the slab at rest has about one such atom per 30 Å²."], "members": [{"member": "a rearranged form of bare monoclinic HfO₂(001)", "note": "Its highest Hf, which is bonded to 5 O, lies 0.2 Å above that layer, and its highest atom of any kind 1.1 Å. Its own record lists a doubt.", "r²SCAN": 0.6}, {"member": "aminated monoclinic HfO₂(001), with 3.8 bridging NH₂ and 3.8 bridging OH per nm²", "note": "Its highest Hf, which is bonded to 1 N and 5 O, lies 0.0 Å above that layer, and its highest atom of any kind 2.2 Å. Its own record lists a doubt.", "r²SCAN": -1.91}, {"member": "hydroxylated monoclinic HfO₂(001), with 7.6 bridging OH per nm²", "note": "Its highest Hf, which is bonded to 6 O, lies 0.0 Å above that layer, and its highest atom of any kind 1.7 Å. Its own record lists a doubt.", "r²SCAN": 0.2}, {"member": "aminated monoclinic HfO₂(001), with 3.8 bridging NH₂ and 3.8 bridging OH per nm², after adding 3.8 HF per nm²", "note": "Its highest Hf, which is bonded to 1 N, 5 O and 1 F, lies 0.0 Å above that layer, and its highest atom of any kind 2.9 Å. Its own record lists a doubt.", "r²SCAN": -1.5}, {"member": "aminated monoclinic HfO₂(001), with 3.8 bridging NH₂ and 3.8 bridging OH per nm², after adding 7.6 HF per nm²", "note": "Its highest Hf, which is bonded to 5 O and 2 F, lies 0.0 Å above that layer, and its highest atom of any kind 4.5 Å. Its own record lists a doubt.", "r²SCAN": -1.77}, {"member": "hydroxylated monoclinic HfO₂(001), with 7.6 bridging OH per nm², after adding 7.6 HF per nm²", "note": "Its highest Hf, which is bonded to 6 O and 1 F, lies 0.0 Å above that layer, and its highest atom of any kind 2.1 Å. Its own record lists a doubt.", "r²SCAN": -0.69}]}, {"quantity": "the greatest kinetic energy of any of the slab's atoms, in eV", "methods_and_checks": ["Each value is from one trajectory of a neutral atom into a slab at rest, by Born–Oppenheimer dynamics in VASP in the functional that is named. It hasn't been checked against measurements."], "members": [{"member": "a rearranged form of bare monoclinic HfO₂(001)", "note": "Its own record lists a doubt.", "r²SCAN": 5.18}, {"member": "aminated monoclinic HfO₂(001), with 3.8 bridging NH₂ and 3.8 bridging OH per nm²", "note": "Its own record lists a doubt.", "r²SCAN": 6.48}, {"member": "hydroxylated monoclinic HfO₂(001), with 7.6 bridging OH per nm²", "note": "Its own record lists a doubt.", "r²SCAN": 7.95}, {"member": "aminated monoclinic HfO₂(001), with 3.8 bridging NH₂ and 3.8 bridging OH per nm², after adding 3.8 HF per nm²", "note": "Its own record lists a doubt.", "r²SCAN": 12.23}, {"member": "aminated monoclinic HfO₂(001), with 3.8 bridging NH₂ and 3.8 bridging OH per nm², after adding 7.6 HF per nm²", "note": "Its own record lists a doubt.", "r²SCAN": 4.67}, {"member": "hydroxylated monoclinic HfO₂(001), with 7.6 bridging OH per nm², after adding 7.6 HF per nm²", "note": "Its own record lists a doubt.", "r²SCAN": 9.0}]}, {"quantity": "the potential energy at the step with the greatest force on the projectile, in eV", "methods_and_checks": ["Single points in VASP on structures from one r²SCAN trajectory for each member, counted from the slab at rest and the projectile far away. All the methods share those structures, and what an impact leaves is partly chance, so their agreement doesn't make a jump between members a trend. No such energy has been checked against a measurement."], "members": [{"member": "a rearranged form of bare monoclinic HfO₂(001)", "note": "Its own record lists a doubt.", "r²SCAN": 7.72, "r²SCAN+rVV10": 7.47, "PBEsol": 7.15, "RPBE": 8.45}, {"member": "aminated monoclinic HfO₂(001), with 3.8 bridging NH₂ and 3.8 bridging OH per nm²", "note": "Its own record lists a doubt.", "r²SCAN": 8.51, "r²SCAN+rVV10": 8.37, "PBEsol": 7.85, "RPBE": 8.81, "HSE06": 8.45}, {"member": "hydroxylated monoclinic HfO₂(001), with 7.6 bridging OH per nm²", "note": "Its own record lists a doubt.", "r²SCAN": 10.19, "r²SCAN+rVV10": 9.94, "PBEsol": 9.5, "RPBE": 11.03, "HSE06": 10.31}, {"member": "aminated monoclinic HfO₂(001), with 3.8 bridging NH₂ and 3.8 bridging OH per nm², after adding 3.8 HF per nm²", "note": "Its own record lists a doubt.", "r²SCAN": 9.2, "r²SCAN+rVV10": 9.02, "PBEsol": 8.7, "RPBE": 9.7}, {"member": "aminated monoclinic HfO₂(001), with 3.8 bridging NH₂ and 3.8 bridging OH per nm², after adding 7.6 HF per nm²", "note": "Its own record lists a doubt.", "r²SCAN": 8.57, "r²SCAN+rVV10": 8.27, "PBEsol": 8.05, "RPBE": 9.85}, {"member": "hydroxylated monoclinic HfO₂(001), with 7.6 bridging OH per nm², after adding 7.6 HF per nm²", "note": "Its own record lists a doubt.", "r²SCAN": 9.12, "r²SCAN+rVV10": 8.91, "PBEsol": 8.53, "RPBE": 9.89}], "agreement": {"margin": 0.2, "all methods": {"on_each_member's_sign": {"agree": 6, "disagree": 0}, "on_each_pair's_order": {"agree": 11, "disagree": 0, "too_close_to_tell": 4}}, "r²SCAN+rVV10 against r²SCAN": {"on_each_member's_sign": {"agree": 6, "disagree": 0}, "on_each_pair's_order": {"agree": 13, "disagree": 0, "too_close_to_tell": 2}, "mean_difference": -0.222, "mean_absolute_difference_as_percent_of_the_mean_size": 2.5, "mean_absolute_difference_in_changes_between_members_as_percent_of_their_mean_size": 7.0}, "PBEsol against r²SCAN": {"on_each_member's_sign": {"agree": 6, "disagree": 0}, "on_each_pair's_order": {"agree": 13, "disagree": 0, "too_close_to_tell": 2}, "mean_difference": -0.588, "mean_absolute_difference_as_percent_of_the_mean_size": 6.6, "mean_absolute_difference_in_changes_between_members_as_percent_of_their_mean_size": 9.3}, "RPBE against r²SCAN": {"on_each_member's_sign": {"agree": 6, "disagree": 0}, "on_each_pair's_order": {"agree": 11, "disagree": 0, "too_close_to_tell": 4}, "mean_difference": 0.737, "mean_absolute_difference_as_percent_of_the_mean_size": 8.3, "mean_absolute_difference_in_changes_between_members_as_percent_of_their_mean_size": 39.8}, "HSE06 against r²SCAN": {"on_each_member's_sign": {"agree": 2, "disagree": 0}, "on_each_pair's_order": {"agree": 1, "disagree": 0}, "mean_difference": 0.03, "mean_absolute_difference_as_percent_of_the_mean_size": 1.0, "mean_absolute_difference_in_changes_between_members_as_percent_of_their_mean_size": 10.7}}}, {"quantity": "the lasting energy of the relaxed slab and of all that left it, in eV", "methods_and_checks": ["Single points in VASP on structures from one r²SCAN trajectory for each member, counted from the slab at rest and the projectile far away. All the methods share those structures, and what an impact leaves is partly chance, so their agreement doesn't make a jump between members a trend. No such energy has been checked against a measurement. The periodic cells are small, which can change what leaves and the damage. Such cells were tested against much larger ones with Ar, on a learned potential. Where either cell lost an atom off its top, both lost as many in about 70%. The counts of broken bonds differed by 28% of their mean. Bonds are judged by distance."], "members": [{"member": "a rearranged form of bare monoclinic HfO₂(001)", "note": "No bond is left broken or new. Its own record lists a doubt."}, {"member": "aminated monoclinic HfO₂(001), with 3.8 bridging NH₂ and 3.8 bridging OH per nm²", "note": "Its own record lists a doubt.", "r²SCAN": 5.96, "r²SCAN+rVV10": 5.93, "PBEsol": 5.74, "RPBE": 6.07}, {"member": "hydroxylated monoclinic HfO₂(001), with 7.6 bridging OH per nm²", "note": "Its own record lists a doubt.", "r²SCAN": 1.31, "r²SCAN+rVV10": 1.34, "PBEsol": 1.37, "RPBE": 1.25}, {"member": "aminated monoclinic HfO₂(001), with 3.8 bridging NH₂ and 3.8 bridging OH per nm², after adding 3.8 HF per nm²", "note": "No bond is left broken or new. Its own record lists a doubt."}, {"member": "aminated monoclinic HfO₂(001), with 3.8 bridging NH₂ and 3.8 bridging OH per nm², after adding 7.6 HF per nm²", "note": "Its own record lists a doubt.", "r²SCAN": 3.25, "r²SCAN+rVV10": 3.61, "PBEsol": 3.31, "RPBE": 2.01}, {"member": "hydroxylated monoclinic HfO₂(001), with 7.6 bridging OH per nm², after adding 7.6 HF per nm²", "note": "Its own record lists a doubt.", "r²SCAN": 3.67, "r²SCAN+rVV10": 4.35, "PBEsol": 3.57, "RPBE": 0.46}], "agreement": {"margin": 0.3, "all methods": {"on_each_member's_sign": {"agree": 4, "disagree": 0}, "on_each_pair's_order": {"agree": 4, "disagree": 2}}, "r²SCAN+rVV10 against r²SCAN": {"on_each_member's_sign": {"agree": 4, "disagree": 0}, "on_each_pair's_order": {"agree": 6, "disagree": 0}, "mean_difference": 0.26, "mean_absolute_difference_as_percent_of_the_mean_size": 7.8, "mean_absolute_difference_in_changes_between_members_as_percent_of_their_mean_size": 17.1}, "PBEsol against r²SCAN": {"on_each_member's_sign": {"agree": 4, "disagree": 0}, "on_each_pair's_order": {"agree": 5, "disagree": 0, "too_close_to_tell": 1}, "mean_difference": -0.05, "mean_absolute_difference_as_percent_of_the_mean_size": 3.1, "mean_absolute_difference_in_changes_between_members_as_percent_of_their_mean_size": 7.0}, "RPBE against r²SCAN": {"on_each_member's_sign": {"agree": 4, "disagree": 0}, "on_each_pair's_order": {"agree": 4, "disagree": 2}, "mean_difference": -1.1, "mean_absolute_difference_as_percent_of_the_mean_size": 32.6, "mean_absolute_difference_in_changes_between_members_as_percent_of_their_mean_size": 77.5}}}]}